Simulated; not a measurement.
{"formula": "FeNi2Pt6", "space_group": "Fmmm", "property": "magnetic ground state among collinear orders", "method": {"name": "r²SCAN", "program": "dft", "known_error": "On metals of V to Ni other than oxides and halides in our tests, it told rightly whether a magnet has a net moment or is an antiferromagnet in 82 of 96, made strong magnets' net moments 14% too large on average, and gave moments to 13 of 22 that have no magnetic order. Its competing phases and elements may have used any of our builds. Put on one zero, their energies agreed within 0.13 meV per atom in nine of ten, but about one magnetic run in fifty ended in another state."}, "notes": ["The moments are spins alone, and a site's is that within a sphere whose radius is about 0.4 of its atom's shortest bond.", "A label such as Pt1 counts that element's sites, in the structure's order.", "The values with spin–orbit coupling rest on a further run, with no atom moved and the spins started along c. All the others leave it out.", "Moments that are too large can reverse the polarisation's sign, as they do in iron.", "In our tests r²SCAN made most magnetic metals' net moments too large, a few by over half. A weak moment can be several times too large, and even a large one may not be real."], "caution": "Some of these results are doubtful; see the notes after them.", "values": {"magnetic_order": "ferromagnetic", "kind_of_order_is_decided_in_this_method": true, "net_moment_μB_per_formula_unit": 7.24, "magnetisation_T": 0.67, "site_moments_μB": {"Fe": 3.46, "Ni": 1.02, "Pt1": 0.34, "Pt2": 0.34}, "spin_polarisation_at_fermi_level_percent": -35, "with_spin_orbit": {"sizes_of_spin_moments_μB": {"Fe": 3.46, "Ni": 1.03, "Pt": 0.35}, "net_spin_moment_μB_per_formula_unit": 7.33}, "without_it_on_the_same_k_points": {"sizes_of_spin_moments_μB": {"Fe": 3.48, "Ni": 1.07, "Pt": 0.39}, "net_spin_moment_μB_per_formula_unit": 7.67}, "list_of_orders": [{"order": "parallel spins", "energy_meV_per_magnetic_atom": 0}, {"order": "spins opposed in none of the Fe–Fe pairs at 3.88 Å, half at 5.92 Å and none at 6.13 Å", "energy_meV_per_magnetic_atom": 16.7}, {"order": "spins opposed in none of the Fe–Fe pairs at 3.88 Å, all at 5.92 Å and none at 6.13 Å", "energy_meV_per_magnetic_atom": 28}, {"order": "spins opposed in none of the Fe–Fe pairs at 3.88 Å, none at 5.92 Å and all at 6.13 Å", "energy_meV_per_magnetic_atom": 53}, {"order": "spins opposed in all of the Fe–Fe pairs at 3.88 Å, half at 5.92 Å and half at 6.13 Å", "energy_meV_per_magnetic_atom": 107}]}, "structure": {"cell": {"a": 3.877, "b": 11.203, "c": 11.614}, "sites": [["Fe", "4a", 0, 0, 0], ["Ni", "8i", 0, 0, 0.3339], ["Pt", "8h", 0, 0.3435, 0], ["Pt", "16m", 0, 0.1567, 0.1668]], "relaxed_in": "r²SCAN", "starting_structure": "a guess, made by putting other elements into another crystal's structure, and relaxing or resizing it with learned potentials"}, "ground_state": {"method": "r²SCAN", "program": "dft", "energy_above_hull_meV_per_atom": 0}, "notes_on_the_results": {"notes": ["By their coarse meshes of k-points, the list's energies can be several meV off.", "The polarisation is averaged over about 0.1 eV, and is negative since it favours the minority spin.", "Learned potentials relaxed some other structures of this formula and put them higher, and DFT didn't calculate them, so one may still be lower.", "This is the lowest state found from eight collinear starts. The list's distances and energies, per Fe or Ni atom, are from rougher runs with fewer k-points, on the structure relaxed from parallel spins. With the two compared states relaxed and with the full k-points, the best other state of short period (spins opposed in none of the pairs at 3.88 Å, all at 5.92 Å and none at 6.13 Å) lies 31 meV per Fe or Ni atom higher. An order that turns over less often, as with two layers up and two down, or unevenly, as with one spin in four, lies closer to parallel spins, at +16.7 meV per Fe or Ni atom in the rougher runs, but isn't counted as the best other state. The list leaves out further states, from +74 up."]}}